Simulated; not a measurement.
{"formula": "LuSbI6", "space_group": "C2", "property": "orbital make-up of the electronic states", "method": {"name": "r²SCAN+rVV10, with Löwdin's projections of the states", "program": "our DFT code", "known_error": "In our tests on 61 crystals, our DFT code and VASP agreed within 0.05 eV on a centre and 1 point on a share nine times in ten, but another choice of orbitals often changes a share by 10 to 60% of itself, and typically moves a centre by 0.1 eV, or by 0.3 for an early metal's d and 0.7 for a metal's p."}, "notes": ["Our DFT code projects the states on free atoms' orbitals, made orthogonal by Löwdin's method, and our own script averages over energy, so counts and shares are approximate.", "A shell's centre is the mean energy of the middle 80% of its filled states, over all its element's atoms, and its marks are the means around their 10% and 90% points. Its count includes its share of the bonds, so a formally empty shell has one too.", "Energies are from the valence-band top, and states are counted down to −12 eV, or −17 for Lu 5d, Sb 5s, Sb 5p and I 5p. A shell may have gaps between its marks, so its centre is a mean and needn't be a level. Weight in a distant band can pull a mark far out, and the centre too.", "The shares of the highest filled and the lowest empty state are means over any states that are degenerate with them. Those within 0.3 eV can differ, since a flatter band nearby can outweigh that state.", "The rest of the states lies in shells that aren't named, such as most elements' outer s, or in no orbital, as between the atoms. Most metals' empty p shells aren't projected on, so their neighbours' counts and shares take in part of that weight.", "The d shell of Lu is wide enough to take in part of the neighbours' states, so its weight in the filled states can be too high.", "r²SCAN puts Lu's filled 4f levels too high, so their centre is too shallow.", "These states are calculated without spin–orbit coupling, which would split I 5p, Lu 4f and Sb 5p.", "The remaining notes are on the crystal's structure and ground state.", "The gap of a halide in r²SCAN+rVV10 is typically 25 to 35% too narrow, by our tests.", "With spin–orbit coupling a gap in r²SCAN+rVV10 is usually too narrow, so it needn't be nearer the real one than the gap without."], "structure": {"cell": {"a": 7.424, "b": 12.857, "c": 7.347, "beta": 109.47}, "sites": [["Lu", "2a", 0, 0, 0], ["Sb", "2a", 0, 0.3333, 0], ["I", "4c", 0.24, 0.1635, 0.253], ["I", "4c", 0.2441, 0.9977, 0.7514], ["I", "4c", 0.2482, 0.8385, 0.2492]], "relaxed_in": "r²SCAN+rVV10", "starting_structure": "a guess, made by putting other elements into another crystal's structure, and relaxing or resizing it with learned potentials"}, "values": {"filled_shells": {"Lu 5d": {"electrons_per_atom": 1.9, "centre_eV": null, "lower_mark_eV": null, "upper_mark_eV": -1.0}, "Lu 4f": {"electrons_per_atom": 14.0, "centre_eV": -4.57, "lower_mark_eV": -4.6, "upper_mark_eV": -4.5}, "Sb 5s": {"electrons_per_atom": 2.0, "centre_eV": -8.02, "lower_mark_eV": -12.2, "upper_mark_eV": -0.5}, "Sb 5p": {"electrons_per_atom": 2.4, "centre_eV": null, "lower_mark_eV": null, "upper_mark_eV": -2.4}, "I 5p": {"electrons_per_atom": 5.2, "centre_eV": -1.74, "lower_mark_eV": -3.5, "upper_mark_eV": -0.6}}, "shares_within_0.3_eV_of_the_valence_band_top_percent": {"I 5p": 83, "Sb 5s": 14, "Lu 5d": 3, "the rest": 1}, "shares_within_0.3_eV_of_the_conduction_band_bottom_percent": {"Sb 5p": 55, "I 5p": 31, "Lu 5d": 6, "the rest": 8}, "shares_of_the_highest_filled_state_percent": {"I 5p": 83, "Sb 5s": 14, "Lu 5d": 3, "the rest": 1}, "shares_of_the_lowest_empty_state_percent": {"Sb 5p": 57, "I 5p": 30, "Lu 5d": 4, "the rest": 8}}, "ground_state": {"method": "r²SCAN+rVV10", "program": "our DFT code", "energy_above_hull_meV_per_atom": 3, "magnetic_order": "none"}, "notes_on_the_results": {"notes": ["Part of Lu 5d lies far down, among the s bands, which pull its lower mark down to −11.9 eV, and can pull its centre too, which comes out at −3.21 eV, so neither is given as a value.", "Part of Sb 5p lies far down, among the s bands, which pull its lower mark down to −10.0 eV, and can pull its centre too, which comes out at −3.93 eV, so neither is given as a value."]}, "run_times": {"this_property": ["Our DFT code, r²SCAN+rVV10 single point with density of states (8 atoms, 4×4×4 k-mesh, 648-point k-mesh for the density of states): 1.8 min on 16 vCPUs (Intel Xeon)."]}}